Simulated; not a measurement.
{"series": "Adsorption of the hydrides of Si, P, S and Cl on amorphous SiO₂ with 4.1 Si–CH₃ per nm²", "what_changes": "the element", "about": "These values are gathered from the members' own records, and the series may have further members that aren't given here. A pair of members is compared in the methods that have both. The methods disagree on it if two put it in opposite orders, each by more than any stated margin, and it's otherwise too close to tell if one is within that margin. Signs are counted likewise. A percentage is null where the mean size is within the margin. Agreement between methods doesn't show that they're right.", "quantities": [{"quantity": "adsorption energy, in eV", "methods_and_checks": ["Plane-wave PAW DFT, with one adsorbate in a periodic slab's cell. A learned potential proposed the poses, r²SCAN+rVV10 relaxed the best, and the other functionals took its lowest structure, which they relaxed again on metals and left as it was elsewhere, so another form may be lower in them. Each value is for the lowest structure found in which the adsorbate stays whole, counted from the clean slab and the free adsorbate, and is negative for binding. A member that reacted in every start, or in effect in its lowest structure, is missing. Reactions weren't searched for and no barrier was calculated, so a member with no remark on a lower product may be only metastable too. Members can also differ in their cell, as each one's coverage shows, and unlike surfaces in their slab's thickness and in how fully they're ended."], "members": [{"member": "SiH4", "note": "0.7 per nm²; no bond to the surface, reaching below the outermost atoms; its class is unchecked against measurements", "r²SCAN+rVV10": -0.28, "rev-vdW-DF2": -0.3, "RPBE-D3": -0.31, "HSE06-D3": -0.4, "ωB97M-V": -0.34}, {"member": "PH3", "note": "0.7 per nm²; no bond to the surface, reaching below the outermost atoms; its class is unchecked against measurements", "r²SCAN+rVV10": -0.3, "rev-vdW-DF2": -0.31, "RPBE-D3": -0.32, "HSE06-D3": -0.4, "ωB97M-V": -0.34}, {"member": "H2S", "note": "0.7 per nm²; no bond to the surface, reaching below the outermost atoms; its class is unchecked against measurements", "r²SCAN+rVV10": -0.36, "rev-vdW-DF2": -0.37, "RPBE-D3": -0.4, "HSE06-D3": -0.44, "ωB97M-V": -0.38}, {"member": "HCl", "note": "0.7 per nm²; hydrogen-bonded, reaching below the outermost atoms; its class is unchecked against measurements", "r²SCAN+rVV10": -0.37, "rev-vdW-DF2": -0.36, "RPBE-D3": -0.37, "HSE06-D3": -0.4, "ωB97M-V": -0.36}], "agreement": {"margin": 0.05, "all methods": {"on_each_member's_sign": {"agree": 4, "disagree": 0}, "on_each_pair's_order": {"agree": 0, "disagree": 0, "too_close_to_tell": 6}}, "rev-vdW-DF2 against r²SCAN+rVV10": {"on_each_member's_sign": {"agree": 4, "disagree": 0}, "on_each_pair's_order": {"agree": 3, "disagree": 0, "too_close_to_tell": 3}, "mean_difference": -0.0075, "mean_absolute_difference_as_percent_of_the_mean_size": 3.8, "mean_absolute_difference_in_changes_between_members_as_percent_of_their_mean_size": 27.3}, "RPBE-D3 against r²SCAN+rVV10": {"on_each_member's_sign": {"agree": 4, "disagree": 0}, "on_each_pair's_order": {"agree": 3, "disagree": 0, "too_close_to_tell": 3}, "mean_difference": -0.0225, "mean_absolute_difference_as_percent_of_the_mean_size": 6.9, "mean_absolute_difference_in_changes_between_members_as_percent_of_their_mean_size": 39.4}, "HSE06-D3 against r²SCAN+rVV10": {"on_each_member's_sign": {"agree": 4, "disagree": 0}, "on_each_pair's_order": {"agree": 0, "disagree": 0, "too_close_to_tell": 6}, "mean_difference": -0.0825, "mean_absolute_difference_as_percent_of_the_mean_size": 25.2, "mean_absolute_difference_in_changes_between_members_as_percent_of_their_mean_size": 87.9}, "ωB97M-V against r²SCAN+rVV10": {"on_each_member's_sign": {"agree": 4, "disagree": 0}, "on_each_pair's_order": {"agree": 0, "disagree": 0, "too_close_to_tell": 6}, "mean_difference": -0.0275, "mean_absolute_difference_as_percent_of_the_mean_size": 9.9, "mean_absolute_difference_in_changes_between_members_as_percent_of_their_mean_size": 69.7}}}]}